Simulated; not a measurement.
{"series": "Thermal ALD from Mo(C6H6)2 and HCOOH", "what_changes": "the film or its face", "about": "These values are gathered from the members' own records, and the series may have further members that aren't given here. A pair of members is compared in the methods that have both. The methods disagree on it if two put it in opposite orders, each by more than any stated margin, and it's otherwise too close to tell if one is within that margin. Signs are counted likewise. A percentage is null where the mean size is within the margin. Agreement between methods doesn't show that they're right.", "quantities": [{"quantity": "the lowest temperature at which the film grows, limited or not, in K", "methods_and_checks": ["Our own mean-field simulations of thermal ALD on one face of the film, every 25 °C from 50 to 650 °C, with rate constants from plane-wave DFT: rev-vdW-DF2's structures and vibrations, and each functional's single points. Doses are 10 Pa of the precursor for 2 s and 100 Pa of each co-reactant for 10 s. optB88-vdW is close kin to rev-vdW-DF2, and RPBE has no dispersion, which can give a molecule a false barrier to landing. The model has only the film's own surface and buries free carbon only where a quantity says so, so it can miss the decomposition that ends a real window. It assumes that by-products never return, so that an uphill cycle can run, that a dose of Si or B limits itself, and that just one layer of a compound film can react in a cycle, and mixes freely. It also assumes that H and a co-reactant's own species don't crowd the precursor's, though in DFT's layers they do. Many windows rest on that, so a note gives rev-vdW-DF2's value with shared crowding where it differs. Each cycle has its own list of steps, whose choice can change a carbon-bearing precursor's growth hundreds of times, and decide whether there is any. A full layer can jam, since a step's products need their whole size in it, which can give a false lack of growth. Growth can be very sensitive to those sizes: making one residue 7% smaller cut one cycle's a hundredfold, and giving fragments that differ only in H their own sizes, in place of one, moved some onsets by over 200 K, in several functionals alike. Growth counts as the film's where it's near its composition, the precursor doesn't go on depositing with its residues, and no one foreign solid stays favoured, with over one atom a nm² of its foreign elements on the face, through all the doses (in unlimited growth, the precursor's) of the last cycle, or of most of the last ones where they swing. One usually is after some dose, so a real film may be impure. Growth doesn't count as self-limited where a longer dose of the precursor, or of a co-reactant with Al or Zn, was found to raise the deposit steeply, to several layers. All four functionals put every checked deposition from a halide, a carbonyl or RuO4 too far uphill, by about half of its enthalpy's mean size, so a lack of growth, or etching, may be false even where they agree. This model missed our pass mark against published processes (70% of each outcome right, and temperatures within 50 K, better than guessing their median and 75% in order). So did an earlier version, whose cases guided its changes. It ran at its own doses, on flat faces, and is fitted to no case, but wasn't built blind to any. Growth counted, self-limited or not, at any temperature that the paper tried, unless one foreign solid stayed favoured. The figures are rev-vdW-DF2's. Its new cases are too few for a pass. Of 6 processes that grew the metal, it grew it in 3, but all of those are just old cases with one more dose. In 6 that grew an oxide or a nitride, it grew no metal, but nothing else either. For 7 precursors, its temperatures of decomposition were a mean 219 K from the published ones (42% of the absolute temperature; +162 K with its sign), or 120 K (23%; +40 K) if their carbon can become graphite, against 85 K for guessing their median. Many of the published ones are only upper bounds, and one is disputed. On the old cases, which are no test of the changes, it grew the metal in 19 of the 24 that did (RPBE in 4, and rev-vdW-DF2 in 2 if every adsorbate crowds every other), and wrongly in 3 of the 11 that didn't. It was off by 78 K (16%; +58 K) in 18 lowest reported temperatures of growth, against 47 K for guessing, and by 267 K (50%; +255 K) in 8 of decomposition, or 126 K (24%; +37 K) with graphite, against 86 K. Temperatures outside 50 to 650 °C count as those ends, and without graphite 9 of the 15 precursors didn't decompose below 650 °C. Most of the processes that grew the metal burn the ligands of Ru, Rh or Ir, and none confirms the model's growth from a chloride, or of a silicide or an aluminide. The model also missed our pass mark on published processes for Co, Cu, Ni, Pt, W and four nitrides, with no silicide or aluminide among them. They were listed beforehand, but the model was then changed after runs on closely related cycles, and a few weren't calculated. In rev-vdW-DF2 it grew the metal in 13 of 15 that did (7 if every adsorbate crowds every other, and 4 in RPBE), though two of those were only a Cu precursor's own decomposition. The count stayed at 13 until more of nitrogen's steps were added, which made it 14, but that came after these results had been seen, so the gain is no test. It grew the metal in just 2 of 12 more that had been set aside as poorer tests. It grew a conducting nitride in 2 of 10 that did, and only from 450 °C. Of 28 that gave an oxide, another nitride or nothing, it wrongly grew the conductor in 11 (4 with that crowding), and nothing in 14. With O₂ or O₃ as the only co-reactant, all 12 processes of Co, Cu, Ni and W really gave oxides, but it gave the metal in 7. It was off by a mean 122 K (23% of the absolute temperature; +89 K with its sign) in 11 lowest reported temperatures of growth, most of all on the nitrides, against 79 K for guessing their median. In 11 temperatures of decomposition, many only bounds and none on Cu or Ni, it was off by 264 K (51%; +264 K), or 135 K (26%; +84 K) with graphite, against 66 K. Those figures count as 650 °C the 2 that didn't grow below that, and the 7 that didn't decompose (1 with graphite)."], "members": [{"member": "Mo(110)", "note": "None up to 923 K in rev-vdW-DF2, r²SCAN+rVV10, optB88-vdW and RPBE. How much of it would form wasn't calculated. The precursor's carbon has no sink in the model's main runs, so any that stays shuts the face, and limits the growth by assumption. A lack of deposition by the precursor alone, or a window's upper end, is therefore no sign that it's stable. In the other limit, if its carbon can also become graphite with no barrier, which may be too easy, the precursor alone first goes on depositing at 150 °C in rev-vdW-DF2. Only bare C atoms and chains become graphite, so any other fragments can jam the face, and delay that by over 100 K. Growth counts as self-limited at 175 to 225 and 425 to 650 °C in rev-vdW-DF2; 475 to 650 °C in r²SCAN+rVV10; 125 to 650 °C in RPBE, though it's unlimited at a lower temperature. Only thresholds tell the two apart, so it may still rise in step with the dose. Near or below the simulated amounts of O*, DFT's layers rebuild the face or react, so their saturation is unsure, and a real face may go on reacting."}, {"member": "Mo(111)", "note": "None up to 923 K in RPBE. With shared crowding, none. How much of it would form wasn't calculated. The precursor's carbon has no sink in the model's main runs, so any that stays shuts the face, and limits the growth by assumption. A lack of deposition by the precursor alone, or a window's upper end, is therefore no sign that it's stable. In the other limit, if its carbon can also become graphite with no barrier, which may be too easy, the precursor alone first goes on depositing at 250 °C in rev-vdW-DF2. Only bare C atoms and chains become graphite, so any other fragments can jam the face, and delay that by over 100 K. Near or below the simulated amounts of O*, DFT's layers rebuild the face or react, so their saturation is unsure, and a real face may go on reacting.", "r²SCAN+rVV10": 823.0, "optB88-vdW": 873.0}, {"member": "Mo(321)", "note": "None up to 923 K in RPBE. With shared crowding, none. The cycles already deposit from 498 K in r²SCAN+rVV10 (solid MoO2), and only the favouring of that solid keeps this from counting. How much of it would form wasn't calculated. At 375 °C rev-vdW-DF2 favours solid C after Mo(C6H6)2, by 0.42 eV an atom; and MoO2 after HCOOH, by 0.59 eV an atom. The model keeps such atoms on top, for another dose to remove, so a real film may be less pure, or that solid. In the model all sites are alike, and each fragment and top has the best place that was found, so on this face every site can act as the step's edge, and the terraces have no paths of their own. As the precursor lands, a ligand already lets go of much of its hold on the metal, so its binding includes that, and its first barriers aren't those of the whole molecule. Whether a search finds such a form is partly chance, and can make similar precursors' binding differ by over 2 eV. The precursor's carbon has no sink in the model's main runs, so any that stays shuts the face, and limits the growth by assumption. A lack of deposition by the precursor alone, or a window's upper end, is therefore no sign that it's stable. In the other limit, if its carbon can also become graphite with no barrier, which may be too easy, the precursor alone first goes on depositing at 150 °C in rev-vdW-DF2. Only bare C atoms and chains become graphite, so any other fragments can jam the face, and delay that by over 100 K. At 325 °C in rev-vdW-DF2; 400 °C in RPBE, where no growth is given, Mo starts to deposit within 200 more cycles, though perhaps not as the pure film. A functional was run so long at one temperature at most, so growth may start late at others too. At 175 to 200 °C in r²SCAN+rVV10; 150 °C in optB88-vdW the cycles don't settle, but swing, and their mean is given. Such swings need the model's uniform layer, and may not be real. Near or below the simulated amounts of C* and O*, DFT's layers rebuild the face or react, so their saturation is unsure, and a real face may go on reacting."}]}, {"quantity": "the lowest temperature at which the precursor by itself goes on depositing its metal, or a carbide, nitride, oxide or phosphide of it, in K", "methods_and_checks": ["Our own mean-field simulations of thermal ALD on one face of the film, every 25 °C from 50 to 650 °C, with rate constants from plane-wave DFT: rev-vdW-DF2's structures and vibrations, and each functional's single points. Doses are 10 Pa of the precursor for 2 s and 100 Pa of each co-reactant for 10 s. optB88-vdW is close kin to rev-vdW-DF2, and RPBE has no dispersion, which can give a molecule a false barrier to landing. The model has only the film's own surface and buries free carbon only where a quantity says so, so it can miss the decomposition that ends a real window. It assumes that by-products never return, so that an uphill cycle can run, that a dose of Si or B limits itself, and that just one layer of a compound film can react in a cycle, and mixes freely. It also assumes that H and a co-reactant's own species don't crowd the precursor's, though in DFT's layers they do. Many windows rest on that, so a note gives rev-vdW-DF2's value with shared crowding where it differs. Each cycle has its own list of steps, whose choice can change a carbon-bearing precursor's growth hundreds of times, and decide whether there is any. A full layer can jam, since a step's products need their whole size in it, which can give a false lack of growth. Growth can be very sensitive to those sizes: making one residue 7% smaller cut one cycle's a hundredfold, and giving fragments that differ only in H their own sizes, in place of one, moved some onsets by over 200 K, in several functionals alike. Growth counts as the film's where it's near its composition, the precursor doesn't go on depositing with its residues, and no one foreign solid stays favoured, with over one atom a nm² of its foreign elements on the face, through all the doses (in unlimited growth, the precursor's) of the last cycle, or of most of the last ones where they swing. One usually is after some dose, so a real film may be impure. Growth doesn't count as self-limited where a longer dose of the precursor, or of a co-reactant with Al or Zn, was found to raise the deposit steeply, to several layers. All four functionals put every checked deposition from a halide, a carbonyl or RuO4 too far uphill, by about half of its enthalpy's mean size, so a lack of growth, or etching, may be false even where they agree. This model missed our pass mark against published processes (70% of each outcome right, and temperatures within 50 K, better than guessing their median and 75% in order). So did an earlier version, whose cases guided its changes. It ran at its own doses, on flat faces, and is fitted to no case, but wasn't built blind to any. Growth counted, self-limited or not, at any temperature that the paper tried, unless one foreign solid stayed favoured. The figures are rev-vdW-DF2's. Its new cases are too few for a pass. Of 6 processes that grew the metal, it grew it in 3, but all of those are just old cases with one more dose. In 6 that grew an oxide or a nitride, it grew no metal, but nothing else either. For 7 precursors, its temperatures of decomposition were a mean 219 K from the published ones (42% of the absolute temperature; +162 K with its sign), or 120 K (23%; +40 K) if their carbon can become graphite, against 85 K for guessing their median. Many of the published ones are only upper bounds, and one is disputed. On the old cases, which are no test of the changes, it grew the metal in 19 of the 24 that did (RPBE in 4, and rev-vdW-DF2 in 2 if every adsorbate crowds every other), and wrongly in 3 of the 11 that didn't. It was off by 78 K (16%; +58 K) in 18 lowest reported temperatures of growth, against 47 K for guessing, and by 267 K (50%; +255 K) in 8 of decomposition, or 126 K (24%; +37 K) with graphite, against 86 K. Temperatures outside 50 to 650 °C count as those ends, and without graphite 9 of the 15 precursors didn't decompose below 650 °C. Most of the processes that grew the metal burn the ligands of Ru, Rh or Ir, and none confirms the model's growth from a chloride, or of a silicide or an aluminide. The model also missed our pass mark on published processes for Co, Cu, Ni, Pt, W and four nitrides, with no silicide or aluminide among them. They were listed beforehand, but the model was then changed after runs on closely related cycles, and a few weren't calculated. In rev-vdW-DF2 it grew the metal in 13 of 15 that did (7 if every adsorbate crowds every other, and 4 in RPBE), though two of those were only a Cu precursor's own decomposition. The count stayed at 13 until more of nitrogen's steps were added, which made it 14, but that came after these results had been seen, so the gain is no test. It grew the metal in just 2 of 12 more that had been set aside as poorer tests. It grew a conducting nitride in 2 of 10 that did, and only from 450 °C. Of 28 that gave an oxide, another nitride or nothing, it wrongly grew the conductor in 11 (4 with that crowding), and nothing in 14. With O₂ or O₃ as the only co-reactant, all 12 processes of Co, Cu, Ni and W really gave oxides, but it gave the metal in 7. It was off by a mean 122 K (23% of the absolute temperature; +89 K with its sign) in 11 lowest reported temperatures of growth, most of all on the nitrides, against 79 K for guessing their median. In 11 temperatures of decomposition, many only bounds and none on Cu or Ni, it was off by 264 K (51%; +264 K), or 135 K (26%; +84 K) with graphite, against 66 K. Those figures count as 650 °C the 2 that didn't grow below that, and the 7 that didn't decompose (1 with graphite)."], "members": [{"member": "Mo(110)", "note": "Perhaps lower in RPBE. The precursor's carbon has no sink in the model's main runs, so any that stays shuts the face, and limits the growth by assumption. A lack of deposition by the precursor alone, or a window's upper end, is therefore no sign that it's stable. In the other limit, if its carbon can also become graphite with no barrier, which may be too easy, the precursor alone first goes on depositing at 150 °C in rev-vdW-DF2. Only bare C atoms and chains become graphite, so any other fragments can jam the face, and delay that by over 100 K."}, {"member": "Mo(111)", "note": "No temperature can be given in rev-vdW-DF2, r²SCAN+rVV10, optB88-vdW and RPBE. The precursor's carbon has no sink in the model's main runs, so any that stays shuts the face, and limits the growth by assumption. A lack of deposition by the precursor alone, or a window's upper end, is therefore no sign that it's stable. In the other limit, if its carbon can also become graphite with no barrier, which may be too easy, the precursor alone first goes on depositing at 250 °C in rev-vdW-DF2. Only bare C atoms and chains become graphite, so any other fragments can jam the face, and delay that by over 100 K."}, {"member": "Mo(321)", "note": "No temperature can be given in rev-vdW-DF2 and r²SCAN+rVV10. In the model all sites are alike, and each fragment and top has the best place that was found, so on this face every site can act as the step's edge, and the terraces have no paths of their own. As the precursor lands, a ligand already lets go of much of its hold on the metal, so its binding includes that, and its first barriers aren't those of the whole molecule. Whether a search finds such a form is partly chance, and can make similar precursors' binding differ by over 2 eV. The precursor's carbon has no sink in the model's main runs, so any that stays shuts the face, and limits the growth by assumption. A lack of deposition by the precursor alone, or a window's upper end, is therefore no sign that it's stable. In the other limit, if its carbon can also become graphite with no barrier, which may be too easy, the precursor alone first goes on depositing at 150 °C in rev-vdW-DF2. Only bare C atoms and chains become graphite, so any other fragments can jam the face, and delay that by over 100 K. Near or below the simulated amounts of C*, DFT's layers rebuild the face or react, so their saturation is unsure, and a real face may go on reacting."}]}, {"quantity": "the lowest temperature at which one dose of the precursor by itself leaves a C atom a nm² in broken ligands, in K", "methods_and_checks": ["Our own mean-field simulations of thermal ALD on one face of the film, every 25 °C from 50 to 650 °C, with rate constants from plane-wave DFT: rev-vdW-DF2's structures and vibrations, and each functional's single points. Doses are 10 Pa of the precursor for 2 s and 100 Pa of each co-reactant for 10 s. optB88-vdW is close kin to rev-vdW-DF2, and RPBE has no dispersion, which can give a molecule a false barrier to landing. The model has only the film's own surface and buries free carbon only where a quantity says so, so it can miss the decomposition that ends a real window. It assumes that by-products never return, so that an uphill cycle can run, that a dose of Si or B limits itself, and that just one layer of a compound film can react in a cycle, and mixes freely. It also assumes that H and a co-reactant's own species don't crowd the precursor's, though in DFT's layers they do. Many windows rest on that, so a note gives rev-vdW-DF2's value with shared crowding where it differs. Each cycle has its own list of steps, whose choice can change a carbon-bearing precursor's growth hundreds of times, and decide whether there is any. A full layer can jam, since a step's products need their whole size in it, which can give a false lack of growth. Growth can be very sensitive to those sizes: making one residue 7% smaller cut one cycle's a hundredfold, and giving fragments that differ only in H their own sizes, in place of one, moved some onsets by over 200 K, in several functionals alike. Growth counts as the film's where it's near its composition, the precursor doesn't go on depositing with its residues, and no one foreign solid stays favoured, with over one atom a nm² of its foreign elements on the face, through all the doses (in unlimited growth, the precursor's) of the last cycle, or of most of the last ones where they swing. One usually is after some dose, so a real film may be impure. Growth doesn't count as self-limited where a longer dose of the precursor, or of a co-reactant with Al or Zn, was found to raise the deposit steeply, to several layers. All four functionals put every checked deposition from a halide, a carbonyl or RuO4 too far uphill, by about half of its enthalpy's mean size, so a lack of growth, or etching, may be false even where they agree. This model missed our pass mark against published processes (70% of each outcome right, and temperatures within 50 K, better than guessing their median and 75% in order). So did an earlier version, whose cases guided its changes. It ran at its own doses, on flat faces, and is fitted to no case, but wasn't built blind to any. Growth counted, self-limited or not, at any temperature that the paper tried, unless one foreign solid stayed favoured. The figures are rev-vdW-DF2's. Its new cases are too few for a pass. Of 6 processes that grew the metal, it grew it in 3, but all of those are just old cases with one more dose. In 6 that grew an oxide or a nitride, it grew no metal, but nothing else either. For 7 precursors, its temperatures of decomposition were a mean 219 K from the published ones (42% of the absolute temperature; +162 K with its sign), or 120 K (23%; +40 K) if their carbon can become graphite, against 85 K for guessing their median. Many of the published ones are only upper bounds, and one is disputed. On the old cases, which are no test of the changes, it grew the metal in 19 of the 24 that did (RPBE in 4, and rev-vdW-DF2 in 2 if every adsorbate crowds every other), and wrongly in 3 of the 11 that didn't. It was off by 78 K (16%; +58 K) in 18 lowest reported temperatures of growth, against 47 K for guessing, and by 267 K (50%; +255 K) in 8 of decomposition, or 126 K (24%; +37 K) with graphite, against 86 K. Temperatures outside 50 to 650 °C count as those ends, and without graphite 9 of the 15 precursors didn't decompose below 650 °C. Most of the processes that grew the metal burn the ligands of Ru, Rh or Ir, and none confirms the model's growth from a chloride, or of a silicide or an aluminide. The model also missed our pass mark on published processes for Co, Cu, Ni, Pt, W and four nitrides, with no silicide or aluminide among them. They were listed beforehand, but the model was then changed after runs on closely related cycles, and a few weren't calculated. In rev-vdW-DF2 it grew the metal in 13 of 15 that did (7 if every adsorbate crowds every other, and 4 in RPBE), though two of those were only a Cu precursor's own decomposition. The count stayed at 13 until more of nitrogen's steps were added, which made it 14, but that came after these results had been seen, so the gain is no test. It grew the metal in just 2 of 12 more that had been set aside as poorer tests. It grew a conducting nitride in 2 of 10 that did, and only from 450 °C. Of 28 that gave an oxide, another nitride or nothing, it wrongly grew the conductor in 11 (4 with that crowding), and nothing in 14. With O₂ or O₃ as the only co-reactant, all 12 processes of Co, Cu, Ni and W really gave oxides, but it gave the metal in 7. It was off by a mean 122 K (23% of the absolute temperature; +89 K with its sign) in 11 lowest reported temperatures of growth, most of all on the nitrides, against 79 K for guessing their median. In 11 temperatures of decomposition, many only bounds and none on Cu or Ni, it was off by 264 K (51%; +264 K), or 135 K (26%; +84 K) with graphite, against 66 K. Those figures count as 650 °C the 2 that didn't grow below that, and the 7 that didn't decompose (1 with graphite)."], "members": [{"member": "Mo(110)", "note": "Perhaps lower in rev-vdW-DF2, r²SCAN+rVV10, optB88-vdW and RPBE. The precursor's carbon has no sink in the model's main runs, so any that stays shuts the face, and limits the growth by assumption. A lack of deposition by the precursor alone, or a window's upper end, is therefore no sign that it's stable. In the other limit, if its carbon can also become graphite with no barrier, which may be too easy, the precursor alone first goes on depositing at 150 °C in rev-vdW-DF2. Only bare C atoms and chains become graphite, so any other fragments can jam the face, and delay that by over 100 K."}, {"member": "Mo(111)", "note": "None up to 923 K in RPBE. Perhaps lower in rev-vdW-DF2, r²SCAN+rVV10 and optB88-vdW. The precursor's carbon has no sink in the model's main runs, so any that stays shuts the face, and limits the growth by assumption. A lack of deposition by the precursor alone, or a window's upper end, is therefore no sign that it's stable. In the other limit, if its carbon can also become graphite with no barrier, which may be too easy, the precursor alone first goes on depositing at 250 °C in rev-vdW-DF2. Only bare C atoms and chains become graphite, so any other fragments can jam the face, and delay that by over 100 K."}, {"member": "Mo(321)", "note": "Perhaps lower in rev-vdW-DF2, r²SCAN+rVV10, optB88-vdW and RPBE. In the model all sites are alike, and each fragment and top has the best place that was found, so on this face every site can act as the step's edge, and the terraces have no paths of their own. As the precursor lands, a ligand already lets go of much of its hold on the metal, so its binding includes that, and its first barriers aren't those of the whole molecule. Whether a search finds such a form is partly chance, and can make similar precursors' binding differ by over 2 eV. The precursor's carbon has no sink in the model's main runs, so any that stays shuts the face, and limits the growth by assumption. A lack of deposition by the precursor alone, or a window's upper end, is therefore no sign that it's stable. In the other limit, if its carbon can also become graphite with no barrier, which may be too easy, the precursor alone first goes on depositing at 150 °C in rev-vdW-DF2. Only bare C atoms and chains become graphite, so any other fragments can jam the face, and delay that by over 100 K. Near or below the simulated amounts of C*, DFT's layers rebuild the face or react, so their saturation is unsure, and a real face may go on reacting."}]}, {"quantity": "the lowest temperature at which the precursor by itself goes on depositing if its carbon can also become graphite with no barrier, in K", "methods_and_checks": ["Our own mean-field simulations of thermal ALD on one face of the film, every 25 °C from 50 to 650 °C, with rate constants from plane-wave DFT: rev-vdW-DF2's structures and vibrations, and each functional's single points. Doses are 10 Pa of the precursor for 2 s and 100 Pa of each co-reactant for 10 s. optB88-vdW is close kin to rev-vdW-DF2, and RPBE has no dispersion, which can give a molecule a false barrier to landing. The model has only the film's own surface and buries free carbon only where a quantity says so, so it can miss the decomposition that ends a real window. It assumes that by-products never return, so that an uphill cycle can run, that a dose of Si or B limits itself, and that just one layer of a compound film can react in a cycle, and mixes freely. It also assumes that H and a co-reactant's own species don't crowd the precursor's, though in DFT's layers they do. Many windows rest on that, so a note gives rev-vdW-DF2's value with shared crowding where it differs. Each cycle has its own list of steps, whose choice can change a carbon-bearing precursor's growth hundreds of times, and decide whether there is any. A full layer can jam, since a step's products need their whole size in it, which can give a false lack of growth. Growth can be very sensitive to those sizes: making one residue 7% smaller cut one cycle's a hundredfold, and giving fragments that differ only in H their own sizes, in place of one, moved some onsets by over 200 K, in several functionals alike. Growth counts as the film's where it's near its composition, the precursor doesn't go on depositing with its residues, and no one foreign solid stays favoured, with over one atom a nm² of its foreign elements on the face, through all the doses (in unlimited growth, the precursor's) of the last cycle, or of most of the last ones where they swing. One usually is after some dose, so a real film may be impure. Growth doesn't count as self-limited where a longer dose of the precursor, or of a co-reactant with Al or Zn, was found to raise the deposit steeply, to several layers. All four functionals put every checked deposition from a halide, a carbonyl or RuO4 too far uphill, by about half of its enthalpy's mean size, so a lack of growth, or etching, may be false even where they agree. This model missed our pass mark against published processes (70% of each outcome right, and temperatures within 50 K, better than guessing their median and 75% in order). So did an earlier version, whose cases guided its changes. It ran at its own doses, on flat faces, and is fitted to no case, but wasn't built blind to any. Growth counted, self-limited or not, at any temperature that the paper tried, unless one foreign solid stayed favoured. The figures are rev-vdW-DF2's. Its new cases are too few for a pass. Of 6 processes that grew the metal, it grew it in 3, but all of those are just old cases with one more dose. In 6 that grew an oxide or a nitride, it grew no metal, but nothing else either. For 7 precursors, its temperatures of decomposition were a mean 219 K from the published ones (42% of the absolute temperature; +162 K with its sign), or 120 K (23%; +40 K) if their carbon can become graphite, against 85 K for guessing their median. Many of the published ones are only upper bounds, and one is disputed. On the old cases, which are no test of the changes, it grew the metal in 19 of the 24 that did (RPBE in 4, and rev-vdW-DF2 in 2 if every adsorbate crowds every other), and wrongly in 3 of the 11 that didn't. It was off by 78 K (16%; +58 K) in 18 lowest reported temperatures of growth, against 47 K for guessing, and by 267 K (50%; +255 K) in 8 of decomposition, or 126 K (24%; +37 K) with graphite, against 86 K. Temperatures outside 50 to 650 °C count as those ends, and without graphite 9 of the 15 precursors didn't decompose below 650 °C. Most of the processes that grew the metal burn the ligands of Ru, Rh or Ir, and none confirms the model's growth from a chloride, or of a silicide or an aluminide. The model also missed our pass mark on published processes for Co, Cu, Ni, Pt, W and four nitrides, with no silicide or aluminide among them. They were listed beforehand, but the model was then changed after runs on closely related cycles, and a few weren't calculated. In rev-vdW-DF2 it grew the metal in 13 of 15 that did (7 if every adsorbate crowds every other, and 4 in RPBE), though two of those were only a Cu precursor's own decomposition. The count stayed at 13 until more of nitrogen's steps were added, which made it 14, but that came after these results had been seen, so the gain is no test. It grew the metal in just 2 of 12 more that had been set aside as poorer tests. It grew a conducting nitride in 2 of 10 that did, and only from 450 °C. Of 28 that gave an oxide, another nitride or nothing, it wrongly grew the conductor in 11 (4 with that crowding), and nothing in 14. With O₂ or O₃ as the only co-reactant, all 12 processes of Co, Cu, Ni and W really gave oxides, but it gave the metal in 7. It was off by a mean 122 K (23% of the absolute temperature; +89 K with its sign) in 11 lowest reported temperatures of growth, most of all on the nitrides, against 79 K for guessing their median. In 11 temperatures of decomposition, many only bounds and none on Cu or Ni, it was off by 264 K (51%; +264 K), or 135 K (26%; +84 K) with graphite, against 66 K. Those figures count as 650 °C the 2 that didn't grow below that, and the 7 that didn't decompose (1 with graphite)."], "members": [{"member": "Mo(110)", "note": "Perhaps lower in RPBE. The precursor's carbon has no sink in the model's main runs, so any that stays shuts the face, and limits the growth by assumption. A lack of deposition by the precursor alone, or a window's upper end, is therefore no sign that it's stable. In the other limit, if its carbon can also become graphite with no barrier, which may be too easy, the precursor alone first goes on depositing at 150 °C in rev-vdW-DF2. Only bare C atoms and chains become graphite, so any other fragments can jam the face, and delay that by over 100 K.", "rev-vdW-DF2": 423.0, "r²SCAN+rVV10": 423.0, "optB88-vdW": 423.0}, {"member": "Mo(111)", "note": "No temperature can be given in RPBE. The precursor's carbon has no sink in the model's main runs, so any that stays shuts the face, and limits the growth by assumption. A lack of deposition by the precursor alone, or a window's upper end, is therefore no sign that it's stable. In the other limit, if its carbon can also become graphite with no barrier, which may be too easy, the precursor alone first goes on depositing at 250 °C in rev-vdW-DF2. Only bare C atoms and chains become graphite, so any other fragments can jam the face, and delay that by over 100 K.", "optB88-vdW": 498.0}, {"member": "Mo(321)", "note": "In the model all sites are alike, and each fragment and top has the best place that was found, so on this face every site can act as the step's edge, and the terraces have no paths of their own. As the precursor lands, a ligand already lets go of much of its hold on the metal, so its binding includes that, and its first barriers aren't those of the whole molecule. Whether a search finds such a form is partly chance, and can make similar precursors' binding differ by over 2 eV. The precursor's carbon has no sink in the model's main runs, so any that stays shuts the face, and limits the growth by assumption. A lack of deposition by the precursor alone, or a window's upper end, is therefore no sign that it's stable. In the other limit, if its carbon can also become graphite with no barrier, which may be too easy, the precursor alone first goes on depositing at 150 °C in rev-vdW-DF2. Only bare C atoms and chains become graphite, so any other fragments can jam the face, and delay that by over 100 K. Near or below the simulated amounts of C*, DFT's layers rebuild the face or react, so their saturation is unsure, and a real face may go on reacting.", "rev-vdW-DF2": 423.0, "r²SCAN+rVV10": 473.0, "optB88-vdW": 448.0}]}, {"quantity": "the width of the film's window of self-limited growth up to 400 °C, in K (25 for each temperature in it)", "methods_and_checks": ["Our own mean-field simulations of thermal ALD on one face of the film, every 25 °C from 50 to 650 °C, with rate constants from plane-wave DFT: rev-vdW-DF2's structures and vibrations, and each functional's single points. Doses are 10 Pa of the precursor for 2 s and 100 Pa of each co-reactant for 10 s. optB88-vdW is close kin to rev-vdW-DF2, and RPBE has no dispersion, which can give a molecule a false barrier to landing. The model has only the film's own surface and buries free carbon only where a quantity says so, so it can miss the decomposition that ends a real window. It assumes that by-products never return, so that an uphill cycle can run, that a dose of Si or B limits itself, and that just one layer of a compound film can react in a cycle, and mixes freely. It also assumes that H and a co-reactant's own species don't crowd the precursor's, though in DFT's layers they do. Many windows rest on that, so a note gives rev-vdW-DF2's value with shared crowding where it differs. Each cycle has its own list of steps, whose choice can change a carbon-bearing precursor's growth hundreds of times, and decide whether there is any. A full layer can jam, since a step's products need their whole size in it, which can give a false lack of growth. Growth can be very sensitive to those sizes: making one residue 7% smaller cut one cycle's a hundredfold, and giving fragments that differ only in H their own sizes, in place of one, moved some onsets by over 200 K, in several functionals alike. Growth counts as the film's where it's near its composition, the precursor doesn't go on depositing with its residues, and no one foreign solid stays favoured, with over one atom a nm² of its foreign elements on the face, through all the doses (in unlimited growth, the precursor's) of the last cycle, or of most of the last ones where they swing. One usually is after some dose, so a real film may be impure. Growth doesn't count as self-limited where a longer dose of the precursor, or of a co-reactant with Al or Zn, was found to raise the deposit steeply, to several layers. All four functionals put every checked deposition from a halide, a carbonyl or RuO4 too far uphill, by about half of its enthalpy's mean size, so a lack of growth, or etching, may be false even where they agree. This model missed our pass mark against published processes (70% of each outcome right, and temperatures within 50 K, better than guessing their median and 75% in order). So did an earlier version, whose cases guided its changes. It ran at its own doses, on flat faces, and is fitted to no case, but wasn't built blind to any. Growth counted, self-limited or not, at any temperature that the paper tried, unless one foreign solid stayed favoured. The figures are rev-vdW-DF2's. Its new cases are too few for a pass. Of 6 processes that grew the metal, it grew it in 3, but all of those are just old cases with one more dose. In 6 that grew an oxide or a nitride, it grew no metal, but nothing else either. For 7 precursors, its temperatures of decomposition were a mean 219 K from the published ones (42% of the absolute temperature; +162 K with its sign), or 120 K (23%; +40 K) if their carbon can become graphite, against 85 K for guessing their median. Many of the published ones are only upper bounds, and one is disputed. On the old cases, which are no test of the changes, it grew the metal in 19 of the 24 that did (RPBE in 4, and rev-vdW-DF2 in 2 if every adsorbate crowds every other), and wrongly in 3 of the 11 that didn't. It was off by 78 K (16%; +58 K) in 18 lowest reported temperatures of growth, against 47 K for guessing, and by 267 K (50%; +255 K) in 8 of decomposition, or 126 K (24%; +37 K) with graphite, against 86 K. Temperatures outside 50 to 650 °C count as those ends, and without graphite 9 of the 15 precursors didn't decompose below 650 °C. Most of the processes that grew the metal burn the ligands of Ru, Rh or Ir, and none confirms the model's growth from a chloride, or of a silicide or an aluminide. The model also missed our pass mark on published processes for Co, Cu, Ni, Pt, W and four nitrides, with no silicide or aluminide among them. They were listed beforehand, but the model was then changed after runs on closely related cycles, and a few weren't calculated. In rev-vdW-DF2 it grew the metal in 13 of 15 that did (7 if every adsorbate crowds every other, and 4 in RPBE), though two of those were only a Cu precursor's own decomposition. The count stayed at 13 until more of nitrogen's steps were added, which made it 14, but that came after these results had been seen, so the gain is no test. It grew the metal in just 2 of 12 more that had been set aside as poorer tests. It grew a conducting nitride in 2 of 10 that did, and only from 450 °C. Of 28 that gave an oxide, another nitride or nothing, it wrongly grew the conductor in 11 (4 with that crowding), and nothing in 14. With O₂ or O₃ as the only co-reactant, all 12 processes of Co, Cu, Ni and W really gave oxides, but it gave the metal in 7. It was off by a mean 122 K (23% of the absolute temperature; +89 K with its sign) in 11 lowest reported temperatures of growth, most of all on the nitrides, against 79 K for guessing their median. In 11 temperatures of decomposition, many only bounds and none on Cu or Ni, it was off by 264 K (51%; +264 K), or 135 K (26%; +84 K) with graphite, against 66 K. Those figures count as 650 °C the 2 that didn't grow below that, and the 7 that didn't decompose (1 with graphite)."], "members": [{"member": "Mo(110)", "note": "The precursor's carbon has no sink in the model's main runs, so any that stays shuts the face, and limits the growth by assumption. A lack of deposition by the precursor alone, or a window's upper end, is therefore no sign that it's stable. In the other limit, if its carbon can also become graphite with no barrier, which may be too easy, the precursor alone first goes on depositing at 150 °C in rev-vdW-DF2. Only bare C atoms and chains become graphite, so any other fragments can jam the face, and delay that by over 100 K. Growth counts as self-limited at 175 to 225 and 425 to 650 °C in rev-vdW-DF2; 475 to 650 °C in r²SCAN+rVV10; 125 to 650 °C in RPBE, though it's unlimited at a lower temperature. Only thresholds tell the two apart, so it may still rise in step with the dose. Near or below the simulated amounts of O*, DFT's layers rebuild the face or react, so their saturation is unsure, and a real face may go on reacting.", "rev-vdW-DF2": 0.0, "r²SCAN+rVV10": 0.0, "optB88-vdW": 0.0, "RPBE": 0.0}, {"member": "Mo(111)", "note": "The precursor's carbon has no sink in the model's main runs, so any that stays shuts the face, and limits the growth by assumption. A lack of deposition by the precursor alone, or a window's upper end, is therefore no sign that it's stable. In the other limit, if its carbon can also become graphite with no barrier, which may be too easy, the precursor alone first goes on depositing at 250 °C in rev-vdW-DF2. Only bare C atoms and chains become graphite, so any other fragments can jam the face, and delay that by over 100 K. Near or below the simulated amounts of O*, DFT's layers rebuild the face or react, so their saturation is unsure, and a real face may go on reacting.", "rev-vdW-DF2": 0.0, "r²SCAN+rVV10": 0.0, "optB88-vdW": 0.0, "RPBE": 0.0}, {"member": "Mo(321)", "note": "With shared crowding, 0 K. The precursor's own deposition leaves 0 K of rev-vdW-DF2's window if its carbon can also become graphite with no barrier. At 375 °C rev-vdW-DF2 favours solid C after Mo(C6H6)2, by 0.42 eV an atom; and MoO2 after HCOOH, by 0.59 eV an atom. The model keeps such atoms on top, for another dose to remove, so a real film may be less pure, or that solid. In the model all sites are alike, and each fragment and top has the best place that was found, so on this face every site can act as the step's edge, and the terraces have no paths of their own. As the precursor lands, a ligand already lets go of much of its hold on the metal, so its binding includes that, and its first barriers aren't those of the whole molecule. Whether a search finds such a form is partly chance, and can make similar precursors' binding differ by over 2 eV. The precursor's carbon has no sink in the model's main runs, so any that stays shuts the face, and limits the growth by assumption. A lack of deposition by the precursor alone, or a window's upper end, is therefore no sign that it's stable. In the other limit, if its carbon can also become graphite with no barrier, which may be too easy, the precursor alone first goes on depositing at 150 °C in rev-vdW-DF2. Only bare C atoms and chains become graphite, so any other fragments can jam the face, and delay that by over 100 K. At 325 °C in rev-vdW-DF2; 400 °C in RPBE, where no growth is given, Mo starts to deposit within 200 more cycles, though perhaps not as the pure film. A functional was run so long at one temperature at most, so growth may start late at others too. At 175 to 200 °C in r²SCAN+rVV10; 150 °C in optB88-vdW the cycles don't settle, but swing, and their mean is given. Such swings need the model's uniform layer, and may not be real. Near or below the simulated amounts of C* and O*, DFT's layers rebuild the face or react, so their saturation is unsure, and a real face may go on reacting.", "rev-vdW-DF2": 75.0, "r²SCAN+rVV10": 75.0, "optB88-vdW": 75.0, "RPBE": 0.0}], "agreement": {"margin": 25.0, "all methods but RPBE": {"on_each_member's_sign": {"agree": 1, "disagree": 0, "too_close_to_tell": 2}, "on_each_pair's_order": {"agree": 2, "disagree": 0, "too_close_to_tell": 1}}, "all methods": {"on_each_member's_sign": {"agree": 0, "disagree": 0, "too_close_to_tell": 3}, "on_each_pair's_order": {"agree": 0, "disagree": 0, "too_close_to_tell": 3}}, "r²SCAN+rVV10 against rev-vdW-DF2": {"on_each_member's_sign": {"agree": 1, "disagree": 0, "too_close_to_tell": 2}, "on_each_pair's_order": {"agree": 2, "disagree": 0, "too_close_to_tell": 1}, "mean_difference": 0.0, "mean_absolute_difference_as_percent_of_the_mean_size": null, "mean_absolute_difference_in_changes_between_members_as_percent_of_their_mean_size": 0.0}, "optB88-vdW against rev-vdW-DF2": {"on_each_member's_sign": {"agree": 1, "disagree": 0, "too_close_to_tell": 2}, "on_each_pair's_order": {"agree": 2, "disagree": 0, "too_close_to_tell": 1}, "mean_difference": 0.0, "mean_absolute_difference_as_percent_of_the_mean_size": null, "mean_absolute_difference_in_changes_between_members_as_percent_of_their_mean_size": 0.0}, "RPBE against rev-vdW-DF2": {"on_each_member's_sign": {"agree": 0, "disagree": 0, "too_close_to_tell": 3}, "on_each_pair's_order": {"agree": 0, "disagree": 0, "too_close_to_tell": 3}, "mean_difference": -25.0, "mean_absolute_difference_as_percent_of_the_mean_size": null, "mean_absolute_difference_in_changes_between_members_as_percent_of_their_mean_size": 100.0}}}]}